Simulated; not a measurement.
{"material": "HfNi2Si2", "structure_type": "ThCr2Si2 type", "space_group": "I4/mmm (139)", "method": "Plane-wave PAW DFT, on a perfect, fully ordered crystal. r²SCAN, PBEsol and RPBE each relaxed it at 0 K within its space group, and searched its primitive cell for a lower electronic or magnetic state. Each keeps its own lattice. The main method is r²SCAN, whose lattice and moments any further method takes, with no such search. Spin–orbit coupling is left out unless it's named. The values are thermal means at 295 K over the interpolated bands' Fermi surface, of both spins. ρλ is the resistivity times the mean free path if every state has the same path, and at equal specularity and reflection a lower one usually means that walls and grain boundaries cost less. Its mean is that of the mean conductivity. The ballistic conductance is per area of the named plane. Sheets are counted in the double-zone scheme where the space group sticks bands together. A separate HSE06 run did search for a lower state, and the doubts give its result. These values have no lab check of their own.", "conventional_cell_by_method": {"r²SCAN": {"a_A": 3.7226, "c_A": 9.6269}, "PBEsol": {"a_A": 3.7111, "c_A": 9.611}, "RPBE": {"a_A": 3.7801, "c_A": 9.7661}}, "primitive_cell_in_r²SCAN": {"vectors_A": [[-1.8613, 1.8613, 4.8134], [1.8613, -1.8613, 4.8134], [1.8613, 1.8613, -4.8134]], "fractional_sites": [["Hf", 0.0, 0.0, 0.0], ["Si", 0.3805, 0.3805, 0.0], ["Si", 0.6195, 0.6195, 0.0], ["Ni", 0.25, 0.75, 0.5], ["Ni", 0.75, 0.25, 0.5]]}, "by_method": {"r²SCAN": {"rho_lambda_1e-16_ohm_m2": {"along a": 11.9, "along c": 7.13, "mean": 9.71}, "ballistic_conductance_1e15_S_m2": {"(001)": 0.915, "(100)": 0.695, "(110)": 0.663, "(101)": 0.742, "(111)": 0.675, "mean over all planes": 0.772}, "area_of_both_spins_per_A2": 31.5, "mean_speed_1e5_m_s": 5.99, "states_per_eV_and_atom": 0.468}, "PBEsol": {"rho_lambda_1e-16_ohm_m2": {"along a": 11.7, "along c": 7.14, "mean": 9.63}, "ballistic_conductance_1e15_S_m2": {"(001)": 0.917, "(100)": 0.704, "(110)": 0.673, "(101)": 0.75, "(111)": 0.684, "mean over all planes": 0.779}, "area_of_both_spins_per_A2": 31.8, "mean_speed_1e5_m_s": 5.71, "states_per_eV_and_atom": 0.492}, "RPBE": {"rho_lambda_1e-16_ohm_m2": {"along a": 12.3, "along c": 7.39, "mean": 10.0}, "ballistic_conductance_1e15_S_m2": {"(001)": 0.884, "(100)": 0.671, "(110)": 0.643, "(101)": 0.717, "(111)": 0.655, "mean over all planes": 0.747}, "area_of_both_spins_per_A2": 30.4, "mean_speed_1e5_m_s": 5.55, "states_per_eV_and_atom": 0.511}, "r²SCAN with spin–orbit coupling": {"rho_lambda_1e-16_ohm_m2": {"along a": 11.9, "along c": 7.24, "mean": 9.8}, "ballistic_conductance_1e15_S_m2": {"(001)": 0.902, "(100)": 0.69, "(110)": 0.66, "(101)": 0.736, "(111)": 0.671, "mean over all planes": 0.765}, "area_of_both_spins_per_A2": 31.2, "mean_speed_1e5_m_s": 5.95, "states_per_eV_and_atom": 0.468}, "LAK": {"rho_lambda_1e-16_ohm_m2": {"along a": 12.1, "along c": 7.21, "mean": 9.85}, "ballistic_conductance_1e15_S_m2": {"(001)": 0.905, "(100)": 0.685, "(110)": 0.651, "(101)": 0.73, "(111)": 0.664, "mean over all planes": 0.761}, "area_of_both_spins_per_A2": 31.0, "mean_speed_1e5_m_s": 5.92, "states_per_eV_and_atom": 0.469}, "TASK": {"rho_lambda_1e-16_ohm_m2": {"along a": 12.1, "along c": 7.09, "mean": 9.8}, "ballistic_conductance_1e15_S_m2": {"(001)": 0.914, "(100)": 0.682, "(110)": 0.65, "(101)": 0.732, "(111)": 0.664, "mean over all planes": 0.765}, "area_of_both_spins_per_A2": 31.2, "mean_speed_1e5_m_s": 6.38, "states_per_eV_and_atom": 0.434}, "HSE06": {"rho_lambda_1e-16_ohm_m2": {"along a": 12.0, "along c": 7.17, "mean": 9.8}, "ballistic_conductance_1e15_S_m2": {"(001)": 0.912, "(100)": 0.689, "(110)": 0.659, "(101)": 0.732, "(111)": 0.671, "mean over all planes": 0.765}, "area_of_both_spins_per_A2": 31.2, "mean_speed_1e5_m_s": 7.82, "states_per_eV_and_atom": 0.341}}, "mean_rho_lambda": {"range_across_methods_as_percent_of_their_mean": 4.3, "over_copper's_in_the_same_functional": {"r²SCAN": 1.48, "PBEsol": 1.48, "RPBE": 1.45, "r²SCAN with spin–orbit coupling": 1.49, "LAK": 1.49, "TASK": 1.49, "HSE06": 1.49}}, "sheets_in_r²SCAN_at_0_K_with_at_least_1_percent_of_the_area": [{"copies": 1, "form": "open", "percent_of_the_area": 51.0, "mean_speed_1e5_m_s": 6.66}, {"copies": 1, "form": "open", "percent_of_the_area": 40.0, "mean_speed_1e5_m_s": 4.82}, {"copies": 1, "form": "closed, around holes", "percent_of_the_area": 9.3, "mean_speed_1e5_m_s": 7.19}], "percent_of_the_projected_states_within_0.1_eV_of_the_Fermi_level_in_r²SCAN": {"Hf s": 1, "Hf p": 1, "Hf d": 29, "Si s": 2, "Si p": 16, "Si d": 1, "Ni s": 1, "Ni p": 3, "Ni d": 48}, "notes_on_the_results": {"doubts": ["In HSE06 the program warned of a possible lower state, with a gap or unpaired spins, though true metals can get that warning too. A search of the primitive cell found none."]}, "run_times": ["r²SCAN relaxation of the crystal, with a search for lower electronic states, in the DFT code (5 atoms): 184 s on 32 vCPUs (AMD EPYC).", "PBEsol relaxation of the crystal, with a search for lower electronic states, in the DFT code (5 atoms): 190 s on 32 vCPUs (AMD EPYC).", "RPBE relaxation of the crystal, with a search for lower electronic states, in the DFT code (5 atoms): 133 s on 32 vCPUs (AMD EPYC).", "r²SCAN Fermi surface, in the DFT code (5 atoms): 24 s on 16 vCPUs (AMD EPYC).", "PBEsol Fermi surface, in the DFT code (5 atoms): 13 s on 16 vCPUs (AMD EPYC).", "RPBE Fermi surface, in the DFT code (5 atoms): 16 s on 16 vCPUs (AMD EPYC).", "r²SCAN with spin–orbit coupling Fermi surface, in the DFT code (5 atoms): 41 s on 16 vCPUs (AMD EPYC).", "LAK Fermi surface, in the DFT code (5 atoms): 17 s on 16 vCPUs (AMD EPYC).", "TASK Fermi surface, in the DFT code (5 atoms): 25 s on 16 vCPUs (AMD EPYC).", "HSE06 Fermi surface, in the DFT code (5 atoms): 44 s on 16 vCPUs (AMD EPYC).", "HSE06 Fermi surface after a search for lower electronic states, in the DFT code (5 atoms): 470 s on 16 vCPUs (Intel Xeon)."]}